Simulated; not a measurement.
{"property": "nucleation of a metal on a surface: a small cluster, flat against heaped", "metal": "Mg", "atoms": 5, "substrate": "Ag(111)", "series": ["Mg clusters on Ag(111), by the number of atoms", "Clusters of 5 atoms on Ag(111), by the metal", "Clusters of 5 Mg atoms, by the substrate"], "slab": "The slab was cut from the bulk crystal, and its lowest 32 atoms are held. Its cell has 64 atoms.", "method": "Plane-wave PAW DFT, with a dipole correction, a 3×3 k-mesh and 0.15 eV of Gaussian smearing, from which the energies are extrapolated to none. r²SCAN+rVV10 (cutoff 450 eV) chose the structures. RPBE (420 eV) and PBEsol (420 eV) relaxed those again wherever they give a value, with no wider search. Each of these has its own lattice constant. In the DFT code each final energy had a search for lower electronic states with collinear spins, which doesn't try every magnetic order. There is no spin–orbit, zero-point or thermal term, and no vibrations were calculated. The free atom is in each method's lowest state, which needn't be the real atom's.", "search": "The learned potentials PET-MAD-S v1.6.0 and PET-OMat-S v1.0.0 (with D3) relaxed 220 random, grown and altered starts, and any that split or came within 4.3 Å of its periodic image was dropped. r²SCAN+rVV10 at 450 eV on a 2×2 k-mesh shifted off Γ began to relax 15 of their low structures, and went on with 6, of which 3 had the full settings. A potential also chose some of the relaxations' steps, but every structure here ends on DFT's own forces (at most 0.06 eV/Å, or 0.08 in the other relaxed methods).", "definitions": "A cluster is heaped if an atom sits on top of others, or stands over 1.2 Å above one and clearly further from the slab, so an upright one counts. Any other is called flat, and can be tilted, puckered or even three-dimensional. Either may be a saddle. One under which a bond of the slab has parted counts apart, as reacted. Reactions, alloying and defects weren't searched for. But for their difference, the energies are of the lower of flat and heaped, and a positive binding is a gain.", "known_errors": "This method missed our own marks against measurements. In r²SCAN+rVV10, dimers' binding on metals had a median error of 47% (0.09 eV; always guessing the measured median gives 34%), too strong in 6 of 14, with the right sign in 10 of 11 changes over 0.1 eV. Lone atoms' binding, nearly all on metals, had a median error of 26% (0.53 eV; always guessing the measured median gives 15%), too strong in 21 of 26, with the right sign in 48 of 62 changes over 0.1 eV. Whether the flat cluster of six is the lower gave the observed wetting in 50 of 59 pairs, and wrongly said 'wets' in 9 and 'does not wet' in 0, while guessing that metals alone are wetted gets 50. No nitride, silica or passivated face was among these. A search of twice the effort from another seed, on 25 random pairs of this sort, ended over 0.1 eV lower for 8 of 129 structures and as much higher for 1 (by at most 1.2 eV, or 11% of that one's binding against free atoms). It found 6 forms that the first hadn't, and missed 3. With a denser mesh (and a metal one layer thicker) or a wider sheet, the binding per atom of 12 clusters of four against free atoms moved by at most 0.09 eV (2%). Heaped less flat moved by at most 0.11 eV (10% of its mean size), but for one case whose new search missed the lowest heap, by 2.0 eV.", "energies_eV": {"heaped less flat, for the whole cluster (positive if flat is lower)": {"r²SCAN+rVV10": 0.44, "RPBE": 0.23, "PBEsol": 0.44}, "binding per atom, against lone adatoms": {"r²SCAN+rVV10": 0.19, "RPBE": 0.22, "PBEsol": 0.08}, "binding of the last atom, against a lone adatom": {"r²SCAN+rVV10": 0.36, "RPBE": 0.4, "PBEsol": 0.21}, "energy per atom over the bulk metal": {"r²SCAN+rVV10": 0.1, "RPBE": 0.22, "PBEsol": 0.02}, "binding per atom, against free atoms": {"r²SCAN+rVV10": 1.72, "RPBE": 1.12, "PBEsol": 1.7}, "binding against two clusters, of 3 and 2 atoms": {"r²SCAN+rVV10": 0.43, "RPBE": 0.47, "PBEsol": 0.3}}, "agreement_on_the_sign": {"heaped less flat, for the whole cluster (positive if flat is lower)": "all 3 methods agree", "binding per atom, against lone adatoms": "all 3 methods agree"}, "structures_in_r²SCAN+rVV10": {"surface_cell_ang": [[11.53, 0.0], [5.77, 9.99]], "flat": {"shape": "planar", "raised_atoms": 0, "distances_between_neighbours_ang": [3.08, 3.08, 3.12, 3.12, 3.13, 3.13, 3.16], "each_atom's_nearest_in_the_slab_ang": ["Ag 2.73, Ag 2.75, Ag 2.88", "Ag 2.66, Ag 2.79, Ag 2.81", "Ag 2.80, Ag 2.80, Ag 2.94", "Ag 2.73, Ag 2.76, Ag 2.88", "Ag 2.66, Ag 2.79, Ag 2.82"], "heights_over_the_clean_slab's_highest_atom_but_H_ang": [2.21, 2.15, 2.31, 2.2, 2.15], "largest_move_of_a_slab_atom_but_H_ang": 0.11, "bader_charge_e": 4.35, "atoms'_Hirshfeld_moments_muB": [0.0, 0.0, 0.0, 0.0, 0.0], "moment_of_the_cell_muB": 0.0, "work_function_eV": 3.58, "binding_within_the_cluster_lifted_off_and_frozen_eV": 1.38, "binding_of_that_frozen_cluster_to_the_slab_eV": 7.21, "distance_to_its_periodic_image_ang": 5.3, "atoms_from_its_middle_ang": ["Mg -2.19 0.56 0.00", "Mg 2.48 -2.17 -0.05", "Mg 0.94 0.55 0.10", "Mg -0.60 -2.17 0.00", "Mg -0.64 3.23 -0.05"], "nearest_slab_atoms_ang": ["Ag -0.56 4.71 -2.26", "Ag 3.80 -2.84 -2.26", "Ag -3.50 -0.35 -2.21", "Ag -2.05 -2.86 -2.21", "Ag -2.07 2.20 -2.21", "Ag 0.88 -2.90 -2.21", "Ag 0.89 2.18 -2.17", "Ag 2.33 -0.32 -2.17", "Ag -0.61 -0.35 -2.23"]}, "heaped": {"shape": "three-dimensional", "raised_atoms": 1, "distances_between_neighbours_ang": [2.99, 2.99, 2.99, 2.99, 3.25, 3.25, 3.32, 3.32], "each_atom's_nearest_in_the_slab_ang": ["Ag 2.72, Ag 2.79, Ag 2.82", "Ag 2.72, Ag 2.78, Ag 2.83", "Ag 2.72, Ag 2.78, Ag 2.83", "Ag 4.36", "Ag 2.71, Ag 2.79, Ag 2.82"], "heights_over_the_clean_slab's_highest_atom_but_H_ang": [2.2, 2.2, 2.2, 4.08, 2.2], "largest_move_of_a_slab_atom_but_H_ang": 0.06, "atoms'_Hirshfeld_moments_muB": [0.0, 0.0, 0.0, 0.0, 0.0], "moment_of_the_cell_muB": 0.0, "work_function_eV": 3.53, "binding_within_the_cluster_lifted_off_and_frozen_eV": 1.65, "binding_of_that_frozen_cluster_to_the_slab_eV": 6.5, "distance_to_its_periodic_image_ang": 7.1, "atoms_from_its_middle_ang": ["Mg -2.25 -0.57 -0.38", "Mg 2.25 0.58 -0.37", "Mg 0.62 -2.24 -0.37", "Mg 0.00 0.00 1.50", "Mg -0.62 2.24 -0.38"], "nearest_slab_atoms_ang": ["Ag -0.72 3.79 -2.60", "Ag -3.64 -1.27 -2.61", "Ag 0.74 -3.80 -2.60", "Ag 3.66 1.26 -2.60", "Ag -0.72 -1.27 -2.60", "Ag 0.74 1.26 -2.60", "Ag -2.16 1.25 -2.53", "Ag 2.18 -1.26 -2.53"]}}, "lone_adatom": {"binding_against_the_free_atom_eV": {"r²SCAN+rVV10": 1.53, "RPBE": 0.89, "PBEsol": 1.62}, "in_r²SCAN+rVV10": {"each_atom's_nearest_in_the_slab_ang": ["Ag 2.71, Ag 2.71, Ag 2.71"], "heights_over_the_clean_slab's_highest_atom_but_H_ang": [2.08], "largest_move_of_a_slab_atom_but_H_ang": 0.04, "bader_charge_e": 0.98, "atoms'_Hirshfeld_moments_muB": [0.0], "moment_of_the_cell_muB": 0.0, "work_function_eV": 3.85}}, "free_atom's_unpaired_electrons": {"r²SCAN+rVV10": 0.0, "RPBE": 0.0, "PBEsol": 0.0}, "bulk_metal_cohesive_energy_eV": {"r²SCAN+rVV10": 1.82, "RPBE": 1.33, "PBEsol": 1.72}, "clean_slab_in_r²SCAN+rVV10": {"work_function_eV": 4.53}, "other_runs": "Those of the lone adatom, the clean slab and the other references are in this pair's record of two atoms, and each smaller cluster's in its own.", "run_times": ["search for a cluster's structures on the learned potential PET-MAD-S v1.6.0 (69 atoms): 537 s on 8 vCPUs (AMD EPYC).", "search for a cluster's structures on the learned potential PET-OMat-S v1.0.0 (69 atoms): 394 s on 8 vCPUs (AMD EPYC).", "r²SCAN+rVV10 points of a first look at a cluster (first steps chosen on PET-MAD-S v1.6.0, corrected to them), in the DFT code, 6 runs (69 atoms): 17 to 21 s each on one H100.", "r²SCAN+rVV10 points of a first look at a cluster (first steps chosen on PET-OMat-S v1.0.0, corrected to them), in the DFT code, 9 runs (69 atoms): 15 to 31 s each on one H100.", "r²SCAN+rVV10 points that relax a cluster, with the search for lower states (first steps chosen on PET-MAD-S v1.6.0, corrected to them), in the DFT code, 2 runs (69 atoms): 38 to 39 s each on one H100.", "r²SCAN+rVV10 points that relax a cluster, with the search for lower states (first steps chosen on PET-OMat-S v1.0.0, corrected to them), in the DFT code (69 atoms): 39 s on one H100.", "RPBE points that relax a cluster, with the search for lower states (first steps chosen on PET-MAD-S v1.6.0, corrected to them), in the DFT code (69 atoms): 29 s on one H100.", "PBEsol points that relax a cluster, with the search for lower states (first steps chosen on PET-MAD-S v1.6.0, corrected to them), in the DFT code (69 atoms): 29 s on one H100.", "r²SCAN+rVV10 single points of a cluster lifted off its slab, with the search for lower states, in the DFT code, 2 runs (5 atoms): 10 to 12 s each on one H100.", "RPBE points that relax a cluster, with the search for lower states (first steps chosen on PET-OMat-S v1.0.0, corrected to them), in the DFT code (69 atoms): 25 s on one H100.", "PBEsol points that relax a cluster, with the search for lower states (first steps chosen on PET-OMat-S v1.0.0, corrected to them), in the DFT code (69 atoms): 28 s on one H100."]}